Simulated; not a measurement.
{"material": "F-43m CdS(100) on I-4 ZnAl₂Te₄(100)", "family": "junctions of semiconductors and insulators", "design": {"substrate": "ZnAl2Te4", "film": "CdS F-43m", "fit": 1}, "method": "One abrupt interface between two stoichiometric slabs in vacuum, at 0 K, with the film strained to the substrate. Indices are on the axes of each space group's standard setting. Each crystal was relaxed beforehand in r²SCAN+rVV10 in VASP. The learned potential PET-MAD ranked its faces and endings, and with D3 chose the arrangement, and but for magnetic metals and some other magnets set the film's thinning and inner displacements and each slab's far face, which DFT holds as they are. r²SCAN+rVV10 in our DFT code (PAW, 480 eV, dipole correction) relaxed up to 6 Å on each side of the interface, and the same atoms of each slab alone, for up to three pairs of endings. The values are those of the pair with the highest work of separation less the cost of its two cuts, which is the potential's less what the bare slabs gain in DFT. Band edges are those of the unstrained bulk crystals in HSE06, plus any spin–orbit shift from r²SCAN in VASP, lined up by the atoms' potentials in each slab's middle, and followed to the interface along any field there.", "check_against_measurements": {"summary": "The valence offsets were compared with published measurements on 103 pairs, whatever face was measured, and the conduction offsets on 40, many of them derived from measured gaps. They were 0.91 and 0.93 eV off (root mean square). Half of the valence offsets were within 0.38 eV, but 19 missed by over 1 eV, and the worst by 3.9 eV. Sorted afterwards, those with a face that is said to be made neutral by a partly filled plane, or with a warning of a field, did no better than predicting no change, and those with a gap of over 6 eV were about 1.2 eV off. The work and the dipole are unchecked. About a fifth of the library was added after this comparison: most of its magnets, ordered alloys and semimetals, every crystal of over 24 atoms, and those with Pr, Nd or a noble gas.", "properties": {"valence offset": {"bar": "missed, with a mean error in a change of 0.92 eV, against a bar of 0.35 and 1.76 for predicting no change", "least_change_taken_as_resolved": "0.95 eV"}, "conduction offset": {"bar": "missed, with a mean error in a change of 0.70 eV, against a bar of 0.35 and 1.42 for predicting no change", "least_change_taken_as_resolved": "0.95 eV"}}}, "known_limit": "Our DFT code often warns that a k-mesh, which is shifted off Γ, lacks the crystal's symmetry. For 107 bulk crystals with that warning, the HSE06 gaps were within 0.1 eV of VASP's. Its effect on the slabs is untested.", "warnings": ["Nothing tests how far the two crystals would react in time, or whether this interface could be grown. Other faces, endings or oxygen contents can give very different values."], "caution": "Some of these results are doubtful; see the notes after them.", "substrate": {"formula": "ZnAl2Te4", "space_group": "I-4", "lattice_lengths_A": [6.006, 6.006, 11.836], "face": "(100)", "cells_in_the_ending": 1, "outer_planes_before_relaxing": "Te₂, ZnAl₂ at 1.6 Å (the cut goes through a plane of Te₄, and leaves it partly filled, with Te₂)", "on_the_relaxed_bare_face": "each element's outermost atom lies at a depth of 0.0 Å for Te, 1.5 Å for Al and 2.0 Å for Zn", "hse06_gap_eV": 2.2, "r2scan_rvv10_gap_without_spin_orbit_coupling_eV": 2.06, "spin_orbit_coupling_included": true, "bare_ionisation_energy_eV": 6.1, "bare_electron_affinity_eV": 3.9}, "film": {"formula": "CdS", "space_group": "F-43m", "lattice_lengths_A": [5.862, 5.862, 5.862], "face": "(100)", "cells_in_the_ending": 2, "outer_planes_before_relaxing": "S, Cd₂ at 1.5 Å, S₂ at 2.9 Å", "on_the_relaxed_bare_face": "each element's outermost atom lies at a depth of 0.0 Å for S and 1.7 Å for Cd", "note": "The lattice lengths are the unstrained crystal's, and the bare levels the strained film's.", "hse06_gap_eV": 2.11, "r2scan_rvv10_gap_without_spin_orbit_coupling_eV": 1.5, "spin_orbit_coupling_included": true, "bare_ionisation_energy_eV": 7.83, "bare_electron_affinity_eV": 5.72}, "fit": "4 cells of CdS(100) on 1 of ZnAl₂Te₄(100), with [010] along [010], in 71.1 Å² and 106 atoms; the film is strained by +2.5% and +0.9% in the plane and −2.8% along its normal", "values": {"valence_offset_eV": -1.13, "conduction_offset_eV": -1.21, "work_of_separation_J_per_m2": 1.57, "shortest_distance_across_A": 2.22, "interface_dipole_eV": 0.6, "alignment": "staggered (type II), with the lower conduction edge in CdS and the higher valence edge in ZnAl₂Te₄"}, "standard_errors": {}, "definitions": {"valence_offset_eV": "The film's valence edge less the substrate's.", "conduction_offset_eV": "The film's conduction edge less the substrate's.", "work_of_separation_J_per_m2": "The energy to part the interface into two relaxed slabs, with the film still strained.", "shortest_distance_across_A": "The shortest distance between an atom of the substrate and one of the film.", "interface_dipole_eV": "How far joining raises the film's levels against the substrate's, from where a common vacuum level puts them."}, "search": ["the learned potential PET-MAD, with D3's dispersion, relaxed 32 placings of 2 pairs of endings, and has a work of separation of 1.55 J/m² for this one", "ZnAl₂Te₄ ends, before relaxing and in one cell of its face, in Te₂, ZnAl₂ at 1.6 Å (the cut goes through a plane of Te₄, and leaves it partly filled, with Te₂)", "CdS(100) is made neutral by a partly filled outer plane, and ends, before relaxing and in 2 cells of its face, in S, Cd₂ at 1.5 Å, S₂ at 2.9 Å"], "other_endings": ["in the same DFT with CdS ending in Cd, S₂ at 1.5 Å, Cd₂ at 2.9 Å, which ranks 1.02 J/m² behind: valence offset +0.72 eV, conduction offset +0.63 eV, dipole +0.88 eV and work of separation 0.25 J/m², with a bare ionisation energy of 6.27 eV for CdS and Cd–Te nearest across (its joined cell's furthest atom, of Cd, moved 1.12 Å; less sure, for a rearranged bare slab)"], "bonding": "shortest distance across 2.22 Å (S–Al, the film's atom first); contacts within 1.17 times their covalent radii and 0.7 Å of both atoms' shortest: S–Al 2.8 per nm² at 2.22–2.29 Å, S–Zn 1.4 per nm² at 2.43 Å, Cd–Te 5.6 per nm² at 2.71–2.83 Å", "structure": {"cell_A": [[6.006, 0.0, 0.0], [0.0, 11.836, 0.0], [0.0, 0.0, 56.0]], "symbols": "Te Te Zn Al Al Te Te Te Te Zn Al Al Te Te Te Te Zn Al Al Te Te Te Te Zn Al Al Te Te Te Te Zn Al Al Te Te Te Te Zn Al Al Te Te S Cd Cd S S Cd Cd S S Cd Cd S S Cd Cd S S Cd Cd S S Cd Cd S S Cd Cd S S Cd Cd S S Cd Cd S S Cd Cd S S Cd Cd S S Cd Cd S S Cd Cd S S Cd Cd S S Cd Cd S S Cd Cd S", "substrate_atoms": 42, "positions_from_the_learned_potential_A": [[4.56, 7.34, 7.37], [1.44, 10.41, 7.46], [3.4, 6.43, 9.4], [2.59, 11.36, 9.47], [5.97, 8.82, 8.88], [1.43, 1.6, 10.48], [4.59, 4.35, 10.51], [4.51, 10.21, 10.7], [1.48, 7.56, 10.71], [6.0, 0.03, 12.12], [0.01, 5.9, 12.1], [3.02, 2.97, 12.11], [4.44, 7.49, 13.52], [1.59, 10.27, 13.54], [1.41, 4.35, 13.67], [4.57, 1.57, 13.69], [3.0, 5.92, 15.11], [3.0, 0.0, 15.11], [0.0, 8.88, 15.11], [1.43, 1.57, 16.52], [4.59, 4.35, 16.54], [4.42, 10.27, 16.68], [1.57, 7.49, 16.7], [0.0, 0.0, 18.11], [0.0, 5.92, 18.11], [3.0, 2.96, 18.11], [4.44, 7.49, 19.52], [1.59, 10.27, 19.54], [1.41, 4.35, 19.68], [4.57, 1.57, 19.7], [2.99, 5.92, 21.11], [2.99, 11.83, 21.1], [0.0, 8.9, 21.12], [1.48, 1.63, 22.5], [4.65, 4.38, 22.51], [4.42, 10.3, 22.68], [1.57, 7.49, 22.7], [5.96, 0.12, 24.1], [5.9, 6.03, 24.11], [3.19, 2.85, 24.05], [1.58, 4.43, 25.46], [1.59, 10.33, 25.23], [1.46, 4.35, 48.63], [0.41, 5.6, 46.89], [2.73, 3.33, 46.89], [4.56, 4.46, 45.54], [1.56, 1.49, 45.53], [3.06, 5.94, 44.09], [0.03, 2.95, 44.11], [1.55, 4.44, 42.69], [4.55, 1.48, 42.69], [0.05, 11.84, 41.26], [3.05, 2.96, 41.26], [4.55, 4.44, 39.84], [1.55, 1.48, 39.84], [3.05, 11.84, 38.41], [0.05, 2.96, 38.41], [1.55, 4.44, 36.99], [4.55, 1.48, 36.99], [0.05, 5.92, 35.56], [3.05, 2.96, 35.56], [4.55, 4.44, 34.14], [1.55, 1.48, 34.14], [3.05, 11.84, 32.71], [0.05, 2.96, 32.71], [1.55, 4.44, 31.29], [4.55, 1.48, 31.29], [0.02, 11.79, 29.88], [3.03, 2.95, 29.9], [4.56, 4.43, 28.5], [1.53, 1.47, 28.47], [3.24, 6.07, 27.08], [5.93, 2.85, 27.11], [4.49, 1.53, 25.4], [1.46, 10.27, 48.63], [0.41, 11.52, 46.89], [2.73, 9.25, 46.89], [4.56, 10.38, 45.54], [1.56, 7.41, 45.53], [3.06, 0.02, 44.09], [0.03, 8.86, 44.11], [1.55, 10.36, 42.69], [4.55, 7.4, 42.69], [0.05, 5.92, 41.26], [3.05, 8.88, 41.26], [4.55, 10.36, 39.84], [1.55, 7.4, 39.84], [3.05, 5.92, 38.41], [0.05, 8.88, 38.41], [1.55, 10.36, 36.99], [4.55, 7.4, 36.99], [0.05, 11.84, 35.56], [3.05, 8.88, 35.56], [4.55, 10.36, 34.14], [1.55, 7.4, 34.14], [3.05, 5.92, 32.71], [0.05, 8.88, 32.71], [1.55, 10.36, 31.29], [4.55, 7.4, 31.29], [0.09, 5.94, 29.88], [3.06, 8.9, 29.87], [4.55, 10.36, 28.4], [1.58, 7.41, 28.44], [2.99, 11.82, 27.01], [0.06, 8.87, 26.95], [4.68, 7.31, 25.45]], "relaxed_positions_A": [[4.56, 7.34, 7.37], [1.44, 10.41, 7.46], [3.4, 6.43, 9.4], [2.59, 11.36, 9.47], [5.97, 8.82, 8.88], [1.43, 1.6, 10.48], [4.59, 4.35, 10.51], [4.51, 10.21, 10.7], [1.48, 7.56, 10.71], [6.0, 0.03, 12.12], [0.01, 5.9, 12.1], [3.02, 2.97, 12.11], [4.44, 7.49, 13.52], [1.59, 10.27, 13.54], [1.41, 4.35, 13.67], [4.57, 1.57, 13.69], [3.0, 5.92, 15.11], [3.0, 0.0, 15.11], [0.0, 8.88, 15.11], [1.43, 1.57, 16.52], [4.59, 4.35, 16.54], [4.42, 10.27, 16.68], [1.57, 7.49, 16.7], [0.0, 0.0, 18.11], [0.0, 5.92, 18.11], [3.0, 2.96, 18.11], [4.44, 7.49, 19.52], [1.59, 10.27, 19.54], [1.41, 4.35, 19.68], [4.57, 1.57, 19.7], [2.98, 5.92, 21.11], [3.0, 11.83, 21.1], [-0.0, 8.9, 21.12], [1.48, 1.63, 22.5], [4.64, 4.38, 22.52], [4.41, 10.3, 22.68], [1.57, 7.5, 22.71], [5.97, 0.11, 24.09], [5.89, 6.05, 24.11], [3.19, 2.84, 24.05], [1.57, 4.43, 25.46], [1.6, 10.33, 25.25], [1.46, 4.35, 48.64], [0.42, 5.6, 46.91], [2.74, 3.33, 46.91], [4.56, 4.46, 45.55], [1.57, 1.49, 45.55], [3.07, 5.93, 44.11], [0.03, 2.94, 44.12], [1.56, 4.44, 42.71], [4.56, 1.48, 42.71], [0.05, 11.83, 41.28], [3.06, 2.96, 41.28], [4.56, 4.44, 39.86], [1.56, 1.48, 39.86], [3.06, 11.83, 38.43], [0.05, 2.96, 38.43], [1.56, 4.44, 37.01], [4.56, 1.48, 37.01], [0.05, 5.92, 35.58], [3.06, 2.96, 35.58], [4.56, 4.44, 34.16], [1.56, 1.48, 34.16], [3.06, 11.83, 32.73], [0.05, 2.96, 32.73], [1.56, 4.44, 31.31], [4.56, 1.48, 31.31], [0.03, 11.8, 29.88], [3.03, 2.95, 29.91], [4.56, 4.43, 28.51], [1.54, 1.48, 28.48], [3.23, 6.06, 27.08], [5.93, 2.85, 27.1], [4.49, 1.53, 25.41], [1.46, 10.27, 48.64], [0.42, 11.52, 46.91], [2.74, 9.25, 46.91], [4.56, 10.38, 45.55], [1.57, 7.41, 45.55], [3.07, 0.02, 44.11], [0.03, 8.86, 44.12], [1.56, 10.35, 42.71], [4.56, 7.4, 42.71], [0.05, 5.92, 41.28], [3.06, 8.88, 41.28], [4.56, 10.35, 39.86], [1.56, 7.4, 39.86], [3.06, 5.92, 38.43], [0.05, 8.88, 38.43], [1.56, 10.35, 37.01], [4.56, 7.4, 37.01], [0.05, 11.83, 35.58], [3.06, 8.88, 35.58], [4.56, 10.35, 34.16], [1.56, 7.4, 34.16], [3.06, 5.92, 32.73], [0.05, 8.88, 32.73], [1.56, 10.35, 31.31], [4.56, 7.4, 31.31], [0.09, 5.94, 29.88], [3.07, 8.9, 29.87], [4.55, 10.36, 28.42], [1.58, 7.41, 28.45], [3.01, 11.83, 27.01], [0.05, 8.86, 26.95], [4.67, 7.32, 25.46]], "largest_force_eV_per_A": 0.023}, "notes_on_the_results": {"warnings": ["ZnAl₂Te₄'s bare levels, and so the dipole, are those of its partly filled plane, and may be far from a real surface's. So may the line-up, where the crystals hardly bond.", "CdS's bare levels, and so the dipole, are those of its partly filled plane, and may be far from a real surface's. So may the line-up, where the crystals hardly bond.", "The joined cell has rearranged, moving an atom of Te in ZnAl₂Te₄ by 4.3 Å, and another search could end elsewhere.", "The crystals have begun to react or mix, and the values include that. These atoms have lost at least half of their shortest bonds to their own crystal, and are bonded to the other: 1 Te of ZnAl₂Te₄ (from Al to Cd)."]}, "run_times": ["structure search with the learned potential PET-MAD and D3 (106 atoms): 177 s on 16 vCPUs (Intel Xeon).", "r²SCAN+rVV10 potentials and edges of a bulk crystal in our DFT code, 2 runs (2 to 7 atoms): 11 to 13 s each on 16 vCPUs (Intel Xeon).", "HSE06 band edges of a bulk crystal in our DFT code, 2 runs (2 to 7 atoms): 7 to 9 s each on 16 vCPUs (AMD EPYC, Intel Xeon).", "r²SCAN+rVV10 relaxation of a slab in our DFT code, 5 runs (42 to 106 atoms): 37 to 432 s each on 16 vCPUs (AMD EPYC, Intel Xeon).", "r²SCAN+rVV10 single point of a slab in our DFT code, 5 runs (42 to 106 atoms): 19 to 161 s each on 16 vCPUs (AMD EPYC, Intel Xeon)."]}